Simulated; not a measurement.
{"film": "amorphous Ga–Zn oxide (Ga:Zn = 1:1)", "defect": "an added N₂ molecule", "series": "N₂ molecules in amorphous Ga–Zn oxide (Ga:Zn = 1:1), from site to site", "method": "Plane-wave PAW DFT in our DFT code, at the one k-point (¼, ¼, ¼) and at the film's own fixed lattice. r²SCAN found the structures, with the middle of a smooth cutoff at 330 eV in the searches and then at 540 eV. HSE06, DD-PBE0 and HISS are single points at those structures, at 510 eV. DD-PBE0 has 1/ε∞ = 0.306 of exact exchange, by the film's calculated ε∞, and HISS is a double range-separated hybrid. An even number of electrons was relaxed without spin, and then tested for a lower magnetic state in r²SCAN, but not in the hybrids. \"HSE06, relaxed\" is no single point, but has each structure converged again in HSE06. At each charge DFT relaxed starting structures about the site. Where a first round of those gave a form of the wanted sort, with an even number of electrons, a learned potential proposed more. The lowest form of that sort was taken, which needn't be the lowest in the cell. Where hops were searched, it then settled, step by step, into any lower minimum that it reaches with its charge kept, either over less than 0.2 eV or, if that minimum is no hop away, by a way no higher than its lowest hop. The film wasn't annealed about it. Only whole, neutral N₂ was searched. The first starts lay within about 3.5 Å of the chosen O, and were followed wherever they relaxed to. No dispersion correction was added, which would lower a molecule's energy in the film. Its turning and rattling are treated as harmonic vibrations, which is crude in a wide void. A hop moves the defect by over 1.5 Å, or changes which anions are bonded to each other. It keeps its charge all the way, and in r²SCAN has a barrier back of at least 0.15 eV. Ways on which the charge leaves for a band weren't aimed at, and don't count. A hop may only cross the void that it's in, and leaving that can take several times as much, so the lowest doesn't show how mobile it is. It starts beside its cell's widest void, so the barriers to leaving that are probably higher than those between narrower places. A hop's barrier is r²SCAN's highest saddle over the start, with no zero-point energy or correction for images. Where it has several, those within 0.1 eV of that one were tested too, and some lower ones, as where its prefactor is large. Its rate adds the waiting time over any of them that lengthens the wait by a quarter or more in some method. An untested one may still be the slowest. A rate is along that one way, and counts no time in any minimum but the start. A hop's end may fall further. A single hop may be undone, so these aren't the activation energies of diffusion. Climbing-image nudged elastic bands (NEBs) ran towards the likeliest neighbouring minima. A saddle was sought at each hump, and any that converged was relaxed down both sides, until saddles, or NEBs with no hump, joined the two ends, or a few rounds had run. The lowest hops found are given, with each sort of end in turn. Rates are from harmonic transition-state theory with quantum modes and no thermal expansion, times Skodje and Truhlar's tunnelling factor for a parabolic barrier. A prefactor is one saddle's rate divided by exp(−barrier/kT), so it includes the zero-point energy, which the barrier leaves out. Every method's rate has r²SCAN's prefactor, in which any other mode within 15 cm⁻¹ of zero counts as 15. The modes are the whole cell's, at the lower cutoff. Structures and charges are r²SCAN's. A way that was still unjoined after a few rounds of NEBs was dropped, unless those put it under every joined hop, in which case more were run. In, Ga and Zn count as bonded to O, F or N within 2.65, 2.35 and 2.5 Å, and to Cl within 0.35 more. Two anions are bonded within 2.1 Å, or 2.3 with Cl. A metal's count of O leaves out an added O₂. Its bond to O is broken or made if it passes that length by 0.15 Å on both sides.", "film's_making": "The film is modelled by 8 cubic, periodic and stoichiometric cells of 162 atoms, with no surface and no hydrogen of their own. A learned potential cooled each from a melt, at 10 K/ps from 1,900 to 700 K, at no pressure. r²SCAN relaxed the cells to zero pressure, though a cube keeps a shear stress of about 1 GPa, and aged them: it put a vacancy (neutral, and +2) or a proton at each O, or a hydride beside each metal atom, relaxed, undid that and relaxed again, and kept any form that was over 0.04 eV lower with no O–O or metal–metal bond. A wider search can still find lower ones. A sputtered or ALD film isn't made so, and its structure may differ.", "known_errors": "At 14 sites of seven such defects in two compositions, r²SCAN's search was repeated with about twice the starts and paths. Two, of F and Cl in an O's place, found lower starts and hadn't ended. Of the others' 14 lowest barriers, eight stayed within 0.05 eV, and six fell, by 3 to 23%, so a lower hop is often missed. Converged again in cells four times as large, in r²SCAN at the lower cutoff, 13 barriers moved by 0.06 eV (root mean square; 4% of their mean), and one of them by about 20%. Another, which moves 26 atoms, didn't converge there. At the same structures, 94 r²SCAN barriers, none of them O₂'s, differed in VASP by 0.05 eV (root mean square; 4% of their mean), and the oxide ion's by 9%. Against the RPA at the same structures, 131 barriers of F, Cl, N₂ and the oxide ion differed by 8% in r²SCAN, 4% in HSE06, 5% in DD-PBE0 and 14% in HISS (root mean squares, over their mean of 1.3 eV). These defects' prefactors weren't tested, and nor was the harmonic approximation.", "lab_check": "We know of no measured barrier or rate that is surely this defect's, so these values are unchecked.", "cell": {"atoms": "Ga36 Zn36 O90", "side_Å": 12.7, "film's_density_g/cm³": 5.17}, "site": "cell 5, site 101, an O that was chosen beside its cell's widest void", "charges": [{"charge": "0", "start": {"it_is": "an N₂ molecule", "bonds": ["N–N at 1.094 Å"], "its_anions": [{"atom": "N", "its_metals_(and_how_many_O_each_has)": "none", "Bader_charge_e": -0.06}, {"atom": "N", "its_metals_(and_how_many_O_each_has)": "none", "Bader_charge_e": 0.0}]}, "search": "12 relaxations at neighbouring places, 9 NEBs and 8 saddles, some of which may be the same", "hops": [{"hop": "N₂ moves to another place", "its_move_Å": 5.93, "saddles_on_the_way": 1, "film's_change": {"furthest_move": "N by 6.19 Å", "move_over_0.5_Å": "2 N, 5 O and 1 Zn", "bonds_broken": "2 Zn–O", "bonds_made": "1 Ga–O and 1 Zn–O"}, "saddle": {"its_unstable_mode_moves_most": "N", "bonds": ["N–N at 1.100 Å"], "its_anions": [{"atom": "N", "its_metals_(and_how_many_O_each_has)": "none", "Bader_charge_e": -0.09}, {"atom": "N", "its_metals_(and_how_many_O_each_has)": "none", "Bader_charge_e": -0.06}], "atoms_within_3.5_Å_of_the_moving_N_xyz": "N 0.00 0.00 0.00; N -0.11 1.06 0.28; Zn 1.25 -1.12 1.87; O -0.31 0.64 -2.43; O -0.73 -1.09 2.16; O 2.47 0.12 0.94; O -2.44 1.13 0.29; Zn -2.13 0.52 -1.59; O 1.54 -1.93 -1.32; Ga -2.18 0.10 1.81; Ga 0.62 -0.94 -2.67; Ga 2.82 -0.70 -0.67; Zn 1.20 2.02 -1.85; Ga 1.99 1.86 1.39; O 2.35 0.43 -2.10; O -2.71 -1.31 -1.28; O 0.76 1.67 2.78; O 1.71 2.85 -0.14", "imaginary_wavenumber_cm⁻¹": 84}, "end": {"it_is": "an N₂ molecule", "bonds": ["N–N at 1.096 Å"], "its_anions": [{"atom": "N", "its_metals_(and_how_many_O_each_has)": "none", "Bader_charge_e": -0.09}, {"atom": "N", "its_metals_(and_how_many_O_each_has)": "none", "Bader_charge_e": -0.02}]}, "end_over_the_start_eV": {"r²SCAN": 0.91, "HSE06": 0.92, "DD-PBE0": 0.91, "HISS": 0.95, "HSE06, relaxed": 0.92}, "barrier_eV": {"r²SCAN": 1.9, "HSE06": 1.97, "DD-PBE0": 1.98, "HISS": 2.12, "HSE06, relaxed": 1.97}, "barrier's_range_across_methods": {"eV": 0.21, "percent_of_their_mean": 11}, "zero-point_change_eV": 0.01, "rates": {"100 °C": {"prefactor_THz": 0.071, "log10_of_the_rate_per_second": {"r²SCAN": -14.9, "HSE06": -15.7, "DD-PBE0": -15.9, "HISS": -17.7, "HSE06, relaxed": -15.7}, "range_in_decades": 2.9}, "250 °C": {"prefactor_THz": 0.068, "log10_of_the_rate_per_second": {"r²SCAN": -7.5, "HSE06": -8.1, "DD-PBE0": -8.2, "HISS": -9.6, "HSE06, relaxed": -8.1}, "range_in_decades": 2.0}, "400 °C": {"prefactor_THz": 0.066, "log10_of_the_rate_per_second": {"r²SCAN": -3.4, "HSE06": -3.9, "DD-PBE0": -4.0, "HISS": -5.0, "HSE06, relaxed": -3.9}, "range_in_decades": 1.6}}}], "barriers_of_the_other_hops_that_were_found,_in_r²SCAN_at_the_lower_cutoff_eV": [1.98, 2.31, 2.62, 3.11]}], "note_on_the_runs": "A run of rough relaxations has up to four, with the time of all and the steps of the longest.", "run_times": ["rough r²SCAN relaxations of a search, in our DFT code, 3 runs (164 atoms): 576 to 1,377 s each on 4 vCPUs (AMD EPYC, Intel Xeon).", "rough r²SCAN bands, with their saddles and descents, in our DFT code, 9 runs (164 atoms): 375 to 4,947 s each on 4 vCPUs (AMD EPYC, Intel Xeon).", "r²SCAN saddle search and single point, in our DFT code (164 atoms): 295 s on 8 vCPUs (Intel Xeon).", "single points in HSE06, DD-PBE0, HISS, with the search for lower states, in our DFT code, 2 runs (164 atoms): 38 to 40 s each on one H100.", "HSE06 saddle search and single point, in our DFT code (164 atoms): 26 s on one H100.", "r²SCAN relaxation and single point, in our DFT code (164 atoms): 252 s on 8 vCPUs (Intel Xeon).", "HSE06 relaxation and single point, in our DFT code (164 atoms): 24 s on one H100.", "the whole cell's rough r²SCAN force constants, by finite differences, in our DFT code, 2 runs (164 atoms): 187 to 210 s each on one H100."]}